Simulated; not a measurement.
{"formula": "Fr2SbI5", "space_group": "I4mm", "property": "Bader charges", "method": {"name": "r²SCAN+rVV10, with Bader's analysis of the density", "program": "our DFT code", "known_error": "In our tests on over 100 crystals, our DFT code's and VASP's mean charges of an element differed by 0.01 e in the median, and by about 0.3 e at most, in perchlorates, where our DFT code's match a calculation with all the electrons."}, "notes": ["Sites are numbered by element in the order of the structure's list, and are given only where an element's atoms differ by 0.05 e or more.", "A Bader charge is not an oxidation state: in a salt it's usually smaller, and in an alloy it also counts how the atoms share the space.", "Our own script averages the atoms' charges, and gives any maximum of the density on a bond between two like atoms of a non-metal or metalloid to those atoms.", "The values leave out spin–orbit coupling.", "The remaining notes are on the crystal's structure and ground state.", "Nearly all the compounds of Fr from which the hull is built are copies of like elements' compounds, so a missing competing phase is likelier than usual.", "The gap of a halide in r²SCAN+rVV10 is typically 25 to 35% too narrow, by our tests.", "With spin–orbit coupling a gap in r²SCAN+rVV10 is usually too narrow, so it needn't be nearer the real one than the gap without."], "structure": {"cell": {"a": 8.676, "c": 10.616}, "sites": [["Fr", "4b", 0, 0.5, 0], ["Sb", "2a", 0, 0, 0.2534], ["I", "2a", 0, 0, 0.5119], ["I", "8c", 0.2467, 0.2467, 0.2506]], "relaxed_in": "r²SCAN+rVV10", "starting_structure": "a guess, made by putting other elements into another crystal's structure, with its cell estimated from like compounds, by learned potentials and a fit to DFT's volumes"}, "values": {"mean_charges_e": {"Fr": 0.84, "Sb": 1.01, "I": -0.54}, "charges_of_unlike_sites_e": {"I1": -0.36, "I2": -0.58}, "mean_basin_volumes_Å3": {"Fr": 45.6, "Sb": 26.9, "I": 51.6}}, "ground_state": {"method": "r²SCAN+rVV10", "program": "our DFT code", "energy_above_hull_meV_per_atom": 47, "magnetic_order": "none"}, "notes_on_the_results": {"notes": ["The basins leave out 6% of the cell, where the density is under 0.001 electrons per bohr³."]}, "run_times": {"this_property": ["Our DFT code, r²SCAN+rVV10 single point with Bader charges (8 atoms, 5×5×5 k-mesh): 27 s on 4 vCPUs (AMD EPYC)."]}}